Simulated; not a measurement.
{"property": "how strain changes a point defect's energies", "host": "monoclinic HfO2", "formula": "HfO2", "defect": "F on a site of O paired with Sn on a site of Hf", "symbol": "F_O–Sn_Hf", "method": "Plane-wave PAW DFT, in a supercell of 144 sites with one k-point away from Γ, Gaussian smearing of 0.01 eV and no symmetry, at 0 K and without vibrations, dispersion or spin–orbit coupling. Each charge starts from its own lowest site, structure and spin, which a search of many sites, rebonded shapes and random moves had found in r²SCAN and HSE06, without strain and with an older build. HSE06 relaxed the atoms to 0.005 eV/Å without strain, and to 0.01 at each strain of the series. DD-r²SCAN and r²SCAN each moved the atoms again, without strain. Each method has its own lattice and elastic constants, and its cutoff's middle is 510 eV in HSE06, 570 eV in DD-r²SCAN and 570 eV in r²SCAN. DD-r²SCAN is a dielectric-dependent global hybrid on r²SCAN, whose 22.0% of exact exchange is the inverse of r²SCAN's optical permittivity. Each relaxed cell was searched for lower electronic states. A strained one starts from the unstrained structure and magnetic order, so another form may come lower under strain. Dipoles come from the stress less the perfect supercell's, averaged over the defect's own symmetry. Charged formation energies have Kumagai and Oba's correction, with r²SCAN's static permittivity and its slope in the strain. Their dipoles take the band edge's own slope, in place of the program's estimated offset.", "known_error": "Against measurements, and as a share of their mean size, HSE06 missed the volumes of 12 dopants in Si, Ge, GaAs and diamond by 20% on average, the pressure shifts of 16 levels in Si, Ge, GaAs and InP by 19%, and the traceless dipoles of 6 defects in Si and diamond by 26%, with every clear sign right. Most of those levels' shifts are largely the band's own. No other host was checked, and so no oxide or nitride.", "definitions": "Strain and stress are positive in tension. The conventional cell's a lies along x and its b in the plane of x and y, and tensors are listed as xx, yy, zz, yz, xz and xy. The elastic dipole is minus the formation energy's slope in the strain, with the atoms' chemical potentials fixed. The relaxation volume is that energy's slope in the pressure, where 1 Å³ is 6.24 meV/GPa. It's the crystal's change of volume at a fixed number of sites. An atom's listed neighbours are only its nearest, and may leave out bonds that are over about a tenth longer. A charged defect's values depend on where its electrons go, and have the Fermi level tied to the valence band's top unless they name the conduction band. Where a strain splits either edge, dipoles and slopes take its mean, while the series takes the highest valence state and the lowest conduction one. Under biaxial strain the crystal is a film on the named plane with a free face, and under uniaxial stress a bar along the named direction with free sides, both by linear elasticity. The values hold only for the printed form and its copies under the host's symmetry. Any form on an unlike site or along an unlike bond wasn't strained, though it can lie close in energy and have slopes of the other sign.", "notes": [], "host_crystal": {"space_group": "P2_1/c", "a_b_c_Å": {"HSE06": [5.127, 5.174, 5.302], "DD-r²SCAN": [5.102, 5.164, 5.274], "r²SCAN": [5.113, 5.182, 5.295]}, "β_in_HSE06_degrees": 99.6, "volume_per_atom_Å3": {"HSE06": 11.56, "DD-r²SCAN": 11.42, "r²SCAN": 11.53}, "bulk_modulus_GPa": {"HSE06": 209, "DD-r²SCAN": 202, "r²SCAN": 195}, "elastic_constants_in_HSE06_GPa": {"C11": 358, "C12": 180, "C13": 107, "C15": 45, "C22": 421, "C23": 174, "C25": -9, "C33": 305, "C35": 2, "C44": 97, "C46": -11, "C55": 101, "C66": 141}, "band_gap_eV": {"HSE06": 5.72, "DD-r²SCAN": 6.59, "r²SCAN": 4.59}, "gap_under_pressure_meV_per_GPa": {"HSE06": 0.4, "DD-r²SCAN": 7.8, "r²SCAN": 5.4}, "dipole_to_add_per_unit_charge_for_the_conduction_band_in_HSE06_eV": [0.9, 1.7, -2.1, 0.0, -2.7, 0.0]}, "states": [{"charge": 1, "net_spin_μB": 0, "structure_in_HSE06": {"point_group_within_0.1_Å": "1", "in_words": "One Sn has 6 O at 2.02 to 2.26 Å and 1 F at 2.35 Å, and lies on a site of Hf, which in the perfect crystal has 7 neighbours at a mean 2.15 Å. One F has 2 Hf at 2.13 to 2.16 Å, 1 Sn at 2.35 Å and 1 O at 2.49 Å, and lies on a site of O, which in the perfect crystal has 3 neighbours at a mean 2.08 Å.", "nearest_atoms_Å": ["Sn -0.42 0.38 -1.04", "F 0.43 -0.40 1.01", "O 0.74 -1.17 -1.66", "O 1.30 1.37 -0.62", "O -1.07 1.76 -2.40", "O -1.82 -0.80 0.01", "Hf 2.18 0.79 1.24", "Hf -0.91 -1.95 1.70", "O -1.46 1.82 0.21", "O -1.56 -0.74 -2.63"]}, "Bader_charges_and_volumes_in_HSE06": "Sn +2.62 e and 9.9 Å³; F -0.81 e and 11.4 Å³; the perfect host's Hf +2.77 e and 9.8 Å³; the perfect host's O -1.39 e and 12.5 Å³", "elastic_dipole_eV": {"HSE06": [-2.3, 0.4, 2.4, -0.7, 2.2, 2.6], "DD-r²SCAN": [-3.3, 0.0, 0.8, -0.7, 2.4, 2.7], "r²SCAN": [-2.2, 1.0, 1.5, -0.7, 2.3, 2.6]}, "relaxation_volume_Å3": {"HSE06": -0.1, "DD-r²SCAN": -1.2, "r²SCAN": -0.5}, "relaxation_volume_with_the_Fermi_level_at_the_conduction_band_Å3": {"HSE06": 0.0, "DD-r²SCAN": 0.0, "r²SCAN": 0.4}, "slopes_of_the_formation_energy": {"meV_per_%_of_biaxial_strain": {"(0 0 1)": {"HSE06": 48, "DD-r²SCAN": 47, "r²SCAN": 32}}, "meV_per_%_of_strain_under_uniaxial_stress": {"[1 0 0]": {"HSE06": 38, "DD-r²SCAN": 46, "r²SCAN": 38}}}}, {"charge": -1, "net_spin_μB": 0, "structure_in_HSE06": {"point_group_within_0.1_Å": "1", "in_words": "One Sn has 1 O at 2.12 Å, 3 O at 2.27 to 2.36 Å and 1 F at 2.38 Å, and lies 0.19 Å from a site of Hf, which in the perfect crystal has 7 neighbours at a mean 2.15 Å. One F has 2 Hf at 2.05 to 2.19 Å, 1 Sn at 2.38 Å and 1 O at 2.41 Å, and lies 0.23 Å from a site of O, which in the perfect crystal has 3 neighbours at a mean 2.08 Å.", "nearest_atoms_Å": ["Sn -0.60 -0.95 0.39", "F 0.61 0.94 -0.41", "Hf 2.39 1.90 -0.11", "O 1.24 -1.95 0.72", "Hf -0.25 1.43 -2.37", "O -1.85 -2.43 1.59", "O 0.15 -0.10 2.35", "O -1.44 -2.42 -1.25", "O 1.54 2.50 -2.00"]}, "Bader_charges_and_volumes_in_HSE06": "Sn +1.57 e and 15.8 Å³; F -0.82 e and 11.5 Å³", "elastic_dipole_eV": {"HSE06": [21.2, 16.3, 16.2, -1.5, 1.8, 3.5], "DD-r²SCAN": [21.8, 16.8, 17.3, -1.5, 2.0, 3.4], "r²SCAN": [21.0, 16.1, 16.1, -1.4, 2.0, 3.3]}, "relaxation_volume_Å3": {"HSE06": 13.8, "DD-r²SCAN": 14.8, "r²SCAN": 14.6}, "relaxation_volume_with_the_Fermi_level_at_the_conduction_band_Å3": {"HSE06": 13.7, "DD-r²SCAN": 13.6, "r²SCAN": 13.7}, "slopes_of_the_formation_energy": {"meV_per_%_of_biaxial_strain": {"(0 0 1)": {"HSE06": -221, "DD-r²SCAN": -215, "r²SCAN": -211}}, "meV_per_%_of_strain_under_uniaxial_stress": {"[1 0 0]": {"HSE06": -120, "DD-r²SCAN": -128, "r²SCAN": -123}}}}], "levels": [{"transition": "(+1/-1)", "notes": ["These charges' lowest forms are different centres, on unlike sites, along unlike axes or with their parts exchanged. So this level and its shifts hold only if the defect can move from one to the other."], "above_the_valence_band_eV": {"HSE06": 4.14, "DD-r²SCAN": 4.8, "r²SCAN": 3.43}, "growth_of_its_distance_from_the_valence_band_meV_per_GPa": {"HSE06": 43, "DD-r²SCAN": 50, "r²SCAN": 47}, "growth_of_its_distance_from_the_conduction_band_meV_per_GPa": {"HSE06": -43, "DD-r²SCAN": -42, "r²SCAN": -42}}], "agreement_of_the_methods": "Each of the defect's volumes and slopes has 3 methods. Of the 9 that aren't close to zero, they agree on every sign, and their range is a median 7% of the largest size. They agree on the order of the charges' volumes.", "series_in_HSE06": {"hydrostatic_pressure": {"volume_change_%": [-1.5, 0.0, 1.5], "pressure_GPa": [3.05, 0.0, -3.16], "band_gap_eV": [5.732, 5.718, 5.723], "charge_+1": {"change_in_formation_energy_meV": [-12, 0, -7], "the_same_at_the_conduction_band_meV": [2, 0, -3], "mean_distance_from_Sn_to_its_6_nearest_O_Å": [2.096, 2.107, 2.119], "mean_distance_from_F_to_its_2_nearest_Hf_Å": [2.135, 2.145, 2.156]}, "charge_-1": {"change_in_formation_energy_meV": [273, 0, -265], "mean_distance_from_Sn_to_its_4_nearest_O_Å": [2.243, 2.253, 2.267], "mean_distance_from_F_to_its_2_nearest_Hf_Å": [2.117, 2.119, 2.125]}, "(+1/-1)_between_different_centres_above_the_valence_band_eV": [4.279, 4.137, 4.008]}, "biaxial_strain_on_(0 0 1)": {"strain_%": [-2.0, -1.0, 0.0, 1.0, 2.0], "stress_GPa": [-8.91, -4.41, 0.0, 4.24, 8.28], "volume_change_per_unit_strain": 1.08, "band_gap_eV": [5.882, 5.782, 5.718, 5.67, 5.63], "rise_of_the_valence_top_beyond_its_mean_slope_meV": [-37, -8, 0, -7, -28], "charge_+1": {"change_in_formation_energy_meV": [-142, -57, 0, 38, 58], "the_same_at_the_conduction_band_meV": [22, 6, 0, -10, -30], "mean_distance_from_Sn_to_its_6_nearest_O_Å": [2.093, 2.1, 2.107, 2.116, 2.125], "mean_distance_from_F_to_its_2_nearest_Hf_Å": [2.111, 2.127, 2.145, 2.164, 2.186]}, "charge_-1": {"change_in_formation_energy_meV": [389, 212, 0, -224, -455], "mean_distance_from_Sn_to_its_4_nearest_O_Å": [2.219, 2.239, 2.253, 2.267, 2.281], "mean_distance_from_F_to_its_2_nearest_Hf_Å": [2.12, 2.114, 2.119, 2.125, 2.13]}, "(+1/-1)_between_different_centres_above_the_valence_band_eV": [4.403, 4.272, 4.137, 4.006, 3.881]}, "uniaxial_stress_along_[1 0 0]": {"strain_%": [-1.0, 0.0, 1.0], "stress_GPa": [-2.48, 0.0, 2.59], "volume_change_per_unit_strain": 0.49, "band_gap_eV": [5.737, 5.718, 5.7], "charge_+1": {"change_in_formation_energy_meV": [-40, 0, 35], "the_same_at_the_conduction_band_meV": [-21, 0, 17], "mean_distance_from_Sn_to_its_6_nearest_O_Å": [2.103, 2.107, 2.111], "mean_distance_from_F_to_its_2_nearest_Hf_Å": [2.136, 2.145, 2.154]}, "charge_-1": {"change_in_formation_energy_meV": [116, 0, -124], "mean_distance_from_Sn_to_its_4_nearest_O_Å": [2.25, 2.253, 2.258], "mean_distance_from_F_to_its_2_nearest_Hf_Å": [2.12, 2.119, 2.12]}, "(+1/-1)_between_different_centres_above_the_valence_band_eV": [4.215, 4.137, 4.057]}}, "run_times": ["HSE06 relaxation and search for lower states of the perfect supercell, in the DFT code (144 atoms): 42 s on one H200.", "HSE06 relaxation and search for lower states, in the DFT code, 2 runs (144 atoms): 47 to 54 s each on one H100.", "HSE06 relaxations and searches for lower states under strain of the perfect supercell, in the DFT code, 2 runs (144 atoms): 76 to 92 s each on one H200.", "HSE06 relaxations and searches for lower states under strain of the perfect supercell, in the DFT code (144 atoms): 138 s on one H100.", "HSE06 relaxations and searches for lower states under strain, in the DFT code, 2 runs (144 atoms): 337 to 364 s each on one H100.", "DD-r²SCAN relaxation and search for lower states of the perfect supercell, in the DFT code (144 atoms): 56 s on one H200.", "DD-r²SCAN relaxation and search for lower states, in the DFT code, 2 runs (144 atoms): 58 to 72 s each on one H100.", "r²SCAN relaxation and search for lower states of the perfect supercell, in the DFT code (144 atoms): 178 s on 16 vCPUs (AMD EPYC).", "r²SCAN relaxation and search for lower states, in the DFT code, 2 runs (144 atoms): 279 to 446 s each on 16 vCPUs (Intel Xeon)."]}